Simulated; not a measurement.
{"property": "local vibrational modes of a defect", "host": "SiGe, ordered as zinc blende (the real alloy is random)", "formula": "SiGe", "defect": "a vacancy of Si paired with an interstitial H", "symbol": "v_Si–H_i", "charge": "-1", "space_group_of_the_host": "F-43m", "series": ["Local modes of an interstitial H paired with another defect, in SiGe, ordered as zinc blende (the real alloy is random)", "Local modes of v_Si–H_i in SiGe, ordered as zinc blende (the real alloy is random), by charge", "Local modes of v_Si–H_i(-1) across hosts"], "method": "Every value is calculated by DFT, and not measured, in the plane-wave PAW program VASP 6.6.1, and is in the meta-GGA r²SCAN unless it's under another method's name. The cell has 64 sites, on the lattice of r²SCAN in our DFT code, with a shifted 2×2×2 k-mesh, a cutoff of 500 eV and the PAW files Ge_d, H_GW and Si. Its charge has a uniform background, and its forces no correction for that. Each run began with a rough one in PBEsol, from neutral atoms, whose mismatch in charge can set off a BRMIX warning there. The form and spin that it starts from were the lowest at this charge in HSE06, in a search of many sites, shapes and spins in our DFT code, on an earlier build, in which this charge is stable for some Fermi levels. That leaves out states whose carrier spreads into the host's bands. Such a search misses a lower form in about 4% of cases. r²SCAN relaxed that start, and moved the light atom (H#1) by ±0.02 Å along three axes. The other force constants began as the perfect supercell's in r²SCAN, with guessed springs for new bonds. Those that a local mode needs were then calculated, by further moves along it, until at least 95% of it lay along calculated moves. That analysis is by our own code. To compare methods, r²SCAN, the screened hybrid HSE06 and the GGAs PBEsol and RPBE were each set to relax the defect in a cell of 64 sites with one k-point, and to move it there along the highest of those modes, up to three (only the highest of a degenerate set), allowing for a small change in their shape. All keep that one lattice. Each method's own would change its values. A stretch's anharmonic levels solve Schrödinger's equation on r²SCAN's curve along that mode alone. That leaves out its coupling to bends, rotation and the neighbours' own motion, which matters most for H between two atoms or in a strong hydrogen bond. There is no dispersion term, spin–orbit coupling, temperature or zero-point expansion of the lattice.", "lab_check": "For modes of H, r²SCAN passed a check against 43 measured lines, mostly stretches, in Si, Ge, III–V and II–VI compounds and oxides. Taking the anharmonic fundamental where one is given, it was 3.3% off on average and 12% at worst, and its changes between defects in one host were 15% off, with the right sign in all 61 that were over 3%. Ten of those stretches have only a harmonic value, which was 5% too high on average. With the same anharmonic shifts, HSE06 was about 4% off (mostly too high), PBEsol 6% (mostly too low) and RPBE 3%. Over both H and heavier atoms, 45 isotope shifts were 4.6% off. Most of the measured lines were read in abstracts, reviews and tables, and no mode in a gap of the host's bands was among them.", "known_error": "No larger cell was tried in this host. In silicon, a cell of this size with this k-mesh mostly gave wavenumbers up to 3% lower than one of 216 sites, and another structure for H beside Pt or Ag. Harder PAW files at 950 eV changed 115 defects' modes by 0.5% on average and 7% at most. Moving every atom changed three defects' by at most 0.2%. A mode near a band's edge can count as local in one cell and not in another, and one can be missed if it's weakly localised, above all in a gap, or if it lies mostly on a displaced neighbour. Under 1,000 cm⁻¹ HSE06's values, which come from its forces, are now and then rough. ", "definitions": "A local mode here lies outside the perfect crystal's phonon bands (over 1% above their top, or in a gap and 2.5% clear of them), and has at least 30% of its kinetic energy on the light atoms and their neighbours. The defect's other atoms may have modes of their own, which are given apart, and only where they were calculated and lie over 2% above the bands. The point group is that of the atoms within about 3 Å of the defect, to 0.05 Å. Modes that it makes degenerate are given as one, at their mean, since the cell's shape and its k-points can split them, and can lower the point group too. Wavenumbers are harmonic unless they're called anharmonic, and are for each element's commonest isotope. Whether a mode shows in infrared absorption or Raman scattering isn't calculated. A light atom's force constants and own wavenumbers are with every other atom held, along its three principal axes, and aren't lines of a spectrum. Its quartiles are those of the wavenumbers among which its kinetic energy along that axis is shared once all atoms move. Inside the host's bands these are rough, since they rest mostly on the perfect crystal's force constants, and are no sharp lines. A small v is a vacancy.", "notes": ["The perfect host's force constants were calculated with the PAW file Ge_d_GW in place of Ge_d.", "In the search another spin lay within about 0.1 eV, so its spin is undecided.", "At this structure r²SCAN puts a net spin of 0 μB lower, by 0.09 eV, so this may not be its lowest state."], "structure_in_r²SCAN": {"shape": "One H lies between the sites, with 1 Ge at 1.53 Å. A 4-fold site of Si is empty, 1.02 Å from the H.", "point_group": "C3v", "atoms_Å": {"H#1": "0.000 0.000 0.000", "Ge#2": "0.886 0.884 -0.884", "Si#3": "-0.585 2.211 -2.211", "Ge#4": "0.626 -1.886 1.886", "Ge#5": "-1.888 0.630 1.892", "Ge#6": "-1.888 -1.892 -0.630"}, "largest_force_left_eV/Å": 0.005}, "electrons_in_r²SCAN": {"net_spin_μB": 2, "moments_in_the_atoms'_spheres_μB": {"Ge#4": 0.19, "Ge#5": 0.19, "Ge#6": 0.19}, "least_gap_within_one_spin_at_the_k_point_eV": 0.38, "energies_of_other_net_spins_above_it_unrelaxed_with_64_sites_and_one_k_point_eV": {"0 μB, with every electron paired (opposed spins weren't tried, and may lie lower)": -0.09, "4 μB": 1.45}}, "top_of_the_host's_phonon_bands_in_r²SCAN": "416 cm⁻¹, from the force constants of a perfect cell of 216 sites.", "local_modes": [{"r²SCAN_wavenumber_cm⁻¹": 2041, "degeneracy": 1, "lies": "391% above the host's phonon bands", "motion": "It mainly stretches Ge#2–H#1.", "shares_of_its_kinetic_energy": {"H#1": 0.99}, "moves_for_a_longest_of_1": {"H#1": "-0.58 -0.58 0.58"}, "changes_of_bonds_with_those_moves": {"H#1–Ge#2": 1.01}, "direction_of_H#1's_move": "0° from a ⟨111⟩ direction", "isotopes_in_r²SCAN": [{"change": "D in place of H at H#1", "wavenumber_cm⁻¹": 1453, "shift_cm⁻¹": -588.3, "ratio_of_H's_to_D's": 1.405}], "anharmonic_in_r²SCAN": {"fundamental_cm⁻¹": 1916, "change_from_the_harmonic_%": -6.1, "first_overtone_cm⁻¹": 3676, "fundamental_with_D_cm⁻¹": 1392, "ratio_of_H's_to_D's": 1.376, "change_in_Ge#2–H#1_in_Å_and_energy_in_eV": ["-0.328 1.423", "-0.164 0.269", "0.000 0.000", "0.164 0.156", "0.328 0.458", "0.492 0.735", "0.656 0.919"]}, "by_method_with_64_sites_and_one_k_point_cm⁻¹": {"r²SCAN": 1988, "HSE06": 2001, "PBEsol": 1803, "RPBE": 1911}, "methods'_range_as_%_of_their_mean": 10.3}, {"r²SCAN_wavenumber_cm⁻¹": 538, "degeneracy": 2, "split_in_this_cell_into_cm⁻¹": [545, 530], "lies": "29% above the host's phonon bands", "motion": "H#1 moves across its bond to Ge#2: a bend, or wag.", "shares_of_its_kinetic_energy": {"H#1": 0.89, "Si#3": 0.03}, "isotopes_in_r²SCAN": [{"change": "D in place of H at H#1", "no_value": "It then mixes with other modes, or no longer counts as local."}], "by_method_with_64_sites_and_one_k_point_cm⁻¹": {"r²SCAN": 531, "HSE06": 558, "PBEsol": 486, "RPBE": 479}, "methods'_range_as_%_of_their_mean": 15.4}], "light_atoms_in_r²SCAN": [{"atom": "H#1", "neighbours_Å": {"Ge#2": 1.532}, "principal_axes": [{"axis": "-0.58 -0.58 0.58", "force_constant_eV/Å²": 15.2, "own_wavenumber_cm⁻¹": 2028, "quartiles_cm⁻¹": [2040, 2040, 2040]}, {"axis": "0.17 0.61 0.78", "force_constant_eV/Å²": 1.03, "own_wavenumber_cm⁻¹": 527, "quartiles_cm⁻¹": [550, 550, 550]}, {"axis": "-0.80 0.55 -0.25", "force_constant_eV/Å²": 0.96, "own_wavenumber_cm⁻¹": 510, "quartiles_cm⁻¹": [530, 530, 530]}], "harmonic_zero_point_energy_saved_by_D_meV": 55}], "bonds_by_method_with_64_sites_and_one_k_point_Å": {"H#1–Ge#2": {"r²SCAN": 1.538, "HSE06": 1.539, "PBEsol": 1.567, "RPBE": 1.552}}, "host_crystal": {"primitive_cell_Å": ["2.7734 -2.7734 0.0000", "-2.7734 0.0000 -2.7734", "2.7734 2.7734 0.0000"], "supercell_matrices": {"64 sites": [[2, 4, 2], [2, 0, 2], [2, 0, -2]]}}, "run_times": ["r²SCAN relaxation, force constants and local modes, in VASP, in the small cell, on a 2×2×2 k-mesh (64 atoms): 9,084 s on 32 vCPUs (Intel Xeon).", "r²SCAN relaxation and displacements, in VASP, in the small cell (64 atoms): 2,587 s on 16 vCPUs (AMD EPYC).", "HSE06 relaxation and displacements, in VASP, in the small cell (64 atoms): 2,572 s on 32 vCPUs (AMD EPYC).", "PBEsol relaxation and displacements, in VASP, in the small cell (64 atoms): 586 s on 16 vCPUs (AMD EPYC).", "RPBE relaxation and displacements, in VASP, in the small cell (64 atoms): 597 s on 16 vCPUs (AMD EPYC).", "r²SCAN single point at another spin, in VASP, in the small cell, 2 runs (64 atoms): 108 to 168 s each on 16 vCPUs (AMD EPYC)."]}